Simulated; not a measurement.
{"property": "segregation of a dopant, solute or vacancy to a planar fault", "host": "Ta", "host_structure": "bcc", "fault": "coherent twin boundary on (1 1 2)", "guest": "Ru on a site of Ta", "series": ["Guests on sites of Ta at the coherent twin boundary on (1 1 2) in bcc Ta"], "definition": "A segregation energy is that of the cell with the guest at a site, less that with it at the reference, 8.8 Å from the fault's middle. A negative one means that the fault binds the guest. The crystal is mirrored across the boundary. As the clean fault relaxed, its two sides moved 0.5 Å sideways from the ideal structure's.", "method": "r²SCAN, with plane waves and PAW, in a fixed periodic cell of 156 sites, in which the faults lie 18 Å apart and the guest 9.3 Å from its images. The learned potential PET-MAD, which knows no charge, relaxed 15 starts, with the guest or its neighbours pushed off each site. r²SCAN relaxed every atom, from each ideal site, keeping each start's symmetry, with each grain's centre held sideways. The plane waves faded out smoothly about a cutoff of 450 eV, with Gaussian smearing of 0.2 eV, and energies are taken to zero width. It was relaxed on 4×4×1 k-points, and its energy is on 7×6×2 (generalised). The DFT code's search for lower electronic states ran on each final structure, on the coarser mesh, and included magnetic ones. PBEsol and RPBE repeated the main sites as single points on r²SCAN's structures, at 360 and 360 eV. The structures were scaled by 0.993 for PBEsol and 1.010 for RPBE, which brings the pure host to that functional's own volume. There is no spin–orbit coupling, and no vibration or temperature. Neighbours are listed out to 3.49 Å, or to 1.22 times the nearest one's distance if that is more.", "known_errors": "These segregation energies haven't been checked against measurements. Wider or longer cells, or denser k-meshes, moved the energies of ten substitutional solutes in nonmagnetic elemental metals by 0.005 eV (5%) on average, and at most by 0.02. Larger cells weren't tried in compounds. A search with three times the starts and no symmetry changed one of 13 cases drawn at random, none of them an interstitial, by over 0.01 eV. That was Ni in TiN, by 0.06, which can leave its site in several directions. A metal's expansion is an estimate, corrected by the finer mesh's stress and a guessed stiffness, and can differ by 0.05 Å from its relaxed structure's.", "segregation_energy_on_the_site_nearest_the_fault's_middle_eV": {"r2SCAN": 0.29, "PBEsol": 0.222, "RPBE": 0.243}, "agreement": "The methods agree on the sign. They span 0.068, or 27% of their mean size.", "lowest_site_near_the_fault": {"height_ang": -2.08, "segregation_energy_eV": {"r2SCAN": 0.1, "PBEsol": 0.09, "RPBE": 0.08}}, "sites": [{"height_ang": -0.67, "segregation_energy_eV": {"r2SCAN": 0.29, "PBEsol": 0.222, "RPBE": 0.243}, "r2SCAN": {"without_the_guest": {"neighbours_ang": "1 Ta at 2.810, 2 Ta at 2.856, 2 Ta at 2.862, 1 Ta at 2.909, 4 Ta at 3.054, 1 Ta at 3.258, 2 Ta at 3.385", "bader_charge_e": 0.02}, "neighbours_ang": "1 Ta at 2.728, 1 Ta at 2.767, 3 Ta at 2.776, 1 Ta at 2.788, 2 Ta at 3.067, 2 Ta at 3.108, 1 Ta at 3.237, 2 Ta at 3.374", "move_off_the_site_ang": 0.09, "bader_charge_e": -1.39, "segregation_on_the_coarser_mesh_eV": 0.31}}, {"height_ang": -2.08, "segregation_energy_eV": {"r2SCAN": 0.1, "PBEsol": 0.09, "RPBE": 0.08}, "r2SCAN": {"without_the_guest": {"neighbours_ang": "1 Ta at 2.810, 1 Ta at 2.824, 2 Ta at 2.843, 2 Ta at 2.856, 2 Ta at 2.862, 1 Ta at 3.281, 2 Ta at 3.289, 2 Ta at 3.385", "bader_charge_e": -0.04}, "neighbours_ang": "1 Ta at 2.749, 1 Ta at 2.766, 3 Ta at 2.790, 1 Ta at 2.805, 2 Ta at 2.812, 1 Ta at 3.300, 2 Ta at 3.313, 2 Ta at 3.411", "move_off_the_site_ang": 0.01, "bader_charge_e": -1.46, "segregation_on_the_coarser_mesh_eV": 0.111}}, {"height_ang": -3.38, "segregation_energy_eV": {"r2SCAN": 0.113}, "r2SCAN": {"without_the_guest": {"neighbours_ang": "2 Ta at 2.843, 3 Ta at 2.862, 2 Ta at 2.868, 1 Ta at 2.909, 1 Ta at 3.258, 2 Ta at 3.289, 2 Ta at 3.301, 1 Ta at 3.318", "bader_charge_e": 0.02}, "neighbours_ang": "1 Ta at 2.767, 3 Ta at 2.799, 2 Ta at 2.808, 1 Ta at 2.815, 1 Ta at 2.846, 1 Ta at 3.291, 4 Ta at 3.323, 1 Ta at 3.329", "move_off_the_site_ang": 0.02, "bader_charge_e": -1.43, "segregation_on_the_coarser_mesh_eV": 0.122}}, {"height_ang": -7.44, "segregation_energy_eV": {"r2SCAN": -0.006}, "r2SCAN": {"without_the_guest": {"neighbours_ang": "7 Ta at 2.862, 1 Ta at 2.866, 3 Ta at 3.302, 3 Ta at 3.309", "bader_charge_e": 0.0}, "neighbours_ang": "1 Ta at 2.790, 2 Ta at 2.797, 4 Ta at 2.801, 1 Ta at 2.807, 1 Ta at 3.322, 1 Ta at 3.327, 4 Ta at 3.341", "move_off_the_site_ang": 0.0, "bader_charge_e": -1.45, "segregation_on_the_coarser_mesh_eV": -0.004}}, {"height_ang": -8.79, "role": "the reference", "stands_at_eV": 0.0, "r2SCAN": {"without_the_guest": {"neighbours_ang": "8 Ta at 2.862, 6 Ta at 3.307", "bader_charge_e": 0.0}, "neighbours_ang": "2 Ta at 2.792, 6 Ta at 2.803, 2 Ta at 3.325, 4 Ta at 3.343", "move_off_the_site_ang": 0.0, "bader_charge_e": -1.45}}], "relaxation_volume_at_the_reference_from_the_cell's_pressure_r2SCAN_ang3": -5.5, "clean_fault_r2SCAN": {"energy_mJ_per_m2": 255, "expansion_along_the_normal_ang": 0.04, "volume_for_each_site_ang3": 18.09}, "perfect_crystal_r2SCAN": {"space_group": "Im-3m (229)", "unstrained_cell_to_which_the_indices_refer": {"a_ang": 3.305, "b_ang": 3.305, "c_ang": 3.305, "alpha": 90.0, "beta": 90.0, "gamma": 90.0}, "bulk_modulus_at_fixed_shape_and_sites_GPa": 200}, "structures_r2SCAN": {"about": "The atoms are those nearest the guest, in Å from it, with z along the fault's normal.", "cell_ang": [[0.0, -9.348, 0.0], [8.587, 4.674, 0.0], [0.0, 0.0, 35.15]], "at_a_height_of_-0.67_ang": ["Ru 0.000 0.000 0.000", "Ta -2.727 0.000 0.076", "Ta -1.010 0.000 -2.576", "Ta 0.859 -2.301 -1.290", "Ta 0.859 2.301 -1.290", "Ta 2.778 0.000 0.076", "Ta -0.523 0.000 2.738", "Ta -1.396 2.343 1.404", "Ta -1.396 -2.343 1.404", "Ta 1.464 -2.335 1.436", "Ta 1.464 2.335 1.436", "Ta 1.862 0.000 -2.648", "Ta -1.995 2.373 -1.330", "Ta -1.995 -2.373 -1.330", "Ta 2.326 0.000 2.853", "Ta -3.382 0.000 2.803", "Ta 3.727 -2.319 -1.300", "Ta 3.727 2.319 -1.300", "Ta -0.054 -2.334 -3.952", "Ta -0.054 2.334 -3.952", "Ta -3.881 0.000 -2.603", "Ta 0.032 4.674 0.102", "Ta 0.405 -2.329 4.111", "Ta 0.405 2.329 4.111", "Ta -4.258 2.341 1.425", "Ta -4.258 -2.341 1.425"], "at_the_reference": ["Ru 0.000 0.000 0.000", "Ta 0.941 0.000 2.629", "Ta -0.941 0.000 -2.629", "Ta 0.929 -2.292 -1.317", "Ta -0.929 2.292 1.317", "Ta 0.929 2.292 -1.317", "Ta -0.929 -2.292 1.317", "Ta 2.805 0.000 -0.004", "Ta -2.805 0.000 0.004", "Ta 1.914 0.000 -2.719", "Ta -1.914 0.000 2.719", "Ta 1.937 -2.364 1.355", "Ta -1.937 2.364 -1.355", "Ta 1.937 2.364 1.355", "Ta -1.937 -2.364 -1.355", "Ta 0.004 -2.332 4.020", "Ta -0.004 -2.332 -4.020", "Ta 0.004 2.332 4.020", "Ta -0.004 2.332 -4.020", "Ta -3.797 2.337 1.339", "Ta 3.797 -2.337 -1.339", "Ta -3.797 -2.337 1.339", "Ta 3.797 2.337 -1.339", "Ta 3.813 0.000 2.679", "Ta -3.813 0.000 -2.679", "Ta 0.000 -4.674 0.000"]}, "run_times": ["r²SCAN relaxation of the perfect crystal, in the DFT code (1 atoms): 18 s on 8 vCPUs (AMD EPYC).", "a search of a boundary's structures on the learned potential PET-MAD (26 atoms): 58 s on 16 vCPUs (AMD EPYC).", "r²SCAN relaxation of a fault, with single points of it and of the perfect crystal, in the DFT code, in which at least one calculation stopped for want of memory (26 atoms): 2,275 s on 16 vCPUs (AMD EPYC).", "a search of a guest's sites and forms on the learned potential PET-MAD (156 atoms): 41 s on 16 vCPUs (Intel Xeon).", "r²SCAN runs of the wide cell without a guest, in the DFT code, 2 runs (156 atoms): 368 to 1,662 s each on 16 vCPUs (AMD EPYC).", "r²SCAN relaxation and single point of a guest at one site, in the DFT code, 5 runs (156 atoms): 2,808 to 3,253 s each on 32 vCPUs (AMD EPYC).", "PBEsol search for the perfect crystal's volume, in the DFT code (1 atoms): 7 s on 8 vCPUs (AMD EPYC).", "PBEsol single points on r²SCAN's structures, in the DFT code, 3 runs (156 atoms): 1,999 to 2,795 s each on 16 vCPUs (AMD EPYC).", "RPBE search for the perfect crystal's volume, in the DFT code (1 atoms): 6 s on 8 vCPUs (AMD EPYC).", "RPBE single points on r²SCAN's structures, in the DFT code, 3 runs (156 atoms): 2,283 to 2,565 s each on 16 vCPUs (AMD EPYC)."]}